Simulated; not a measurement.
{"film": "amorphous In–Ga–Zn oxide (In:Ga:Zn = 5:1:6)", "defect": "a doubly ionised oxygen vacancy", "series": "Oxygen vacancies in whole cells of amorphous In–Ga–Zn oxides, from film to film", "method": "Plane-wave PAW DFT in our DFT code, at the one k-point (¼, ¼, ¼) and at the film's own fixed lattice. r²SCAN found the structures, with the middle of a smooth cutoff at 330 eV in the searches and then at 540 eV. HSE06, DD-PBE0 and HISS are single points at those structures, at 510 eV. DD-PBE0 has 1/ε∞ = 0.256 of exact exchange, by the film's calculated ε∞, and HISS is a double range-separated hybrid. An even number of electrons was relaxed without spin, and then tested for a lower magnetic state in r²SCAN, but not in the hybrids. \"HSE06, relaxed\" has each structure converged again in HSE06. The search alone was at the k-point (½, ½, ½). A site is named by the metals about its O in the perfect film. A vacancy's site is the O's place that is left over when all O are matched to those by the least movement. The vacancy was relaxed at every O, and again with each near O halfway into it. Further starts came from a learned potential, which relaxed nine hard shakes at every O, and annealed the 16 lowest sites for 16 ps at up to 900 K. The neutral vacancy was relaxed at every O and about the lowest ionised forms, with metals drawn together, but had no anneal of its own, which may raise the level. A neutral form counts only if it keeps its electrons, though one that gives them to the conduction band may lie lower. A minimum or a hop wasn't kept if its atoms that move over 0.5 Å (16 or more, for a neutral form) form a chain across the cell, and so join their own images. A glass can relax for good when it's disturbed. So at low or limiting minima the defect was undone and the film relaxed, and any gain of over 0.05 eV was added back there, and at each minimum that is nearer to that film than to the first. That test can miss a gain, so a low site may still owe some of its depth to one. It can also find a gain that a form hadn't taken, which puts that form too high. A vacancy's O was put back in its own place and in other holes, 24 of them for the lowest sites. Hops between those minima were then tried in rounds, the likeliest to carry the flow first, by nudged elastic bands, and each saddle was converged and relaxed down both sides. It gets the lesser of their gains, and lies no lower than either. A converged elastic band also joins its own ends, at its top, and a low one that failed to was run longer, with twice the images. A band can step over a narrow saddle or a gain, or pass through a minimum or a hop that spans the cell, and so may join its ends too low. A minimum's chain across the cell was counted from the first film. But once the search had ended, up to two refused minima of charge +2 were tested further, if they lay over 0.05 eV under the lowest and had no chain as counted from a film that had relaxed for good. Each was kept if it stayed that low after more tests for a gain, and also after allowing for its change against plain vacancies in a cell four times as large. A gain that those tests found was also added back at any kept minimum that is nearer to its film than to every earlier one. The long-range barrier is the top of the lowest way that was found from a site to its own periodic image, over the cell's lowest site, without the zero-point energy. The diffusivity D is that of one defect in equilibrium on the whole periodic network, as the mean of three axes. The search aims at the lowest way in any direction, so D is often that of one channel, which repeats from cell to cell. Rates are from harmonic transition-state theory with quantum modes and no thermal expansion, times Skodje and Truhlar's tunnelling factor for a parabolic barrier. A prefactor is one saddle's rate divided by exp(−barrier/kT), so it includes the zero-point energy, which the barrier leaves out. Every method's rate has r²SCAN's prefactor, in which any other mode within 15 cm⁻¹ of zero counts as 15. The modes are the whole cell's, at the search's settings. A site's share of the time includes its vibrations' free energy, and a rate from the lowest site counts only for that site's share. Only the sites and saddles that matter most were converged at 540 eV, and have their own hybrids and modes. The rest keep the search's energies, moved as those moved on average, though a hybrid can reorder them by a few tenths of an eV. A linear fit of ours, of the hybrids' energies to interatomic distances, then picked any further minima of charge +2 that a hybrid might put under the lowest, and up to three of those were converged too. One was passed over if it lay in another relaxed film, or if its own or a neighbour's undoing showed a gain in r²SCAN, or by that fit one of over half its depth in a hybrid. No value is the fit's. It also picked saddles to converge, where their assumed heights made a hybrid's way across seem too low or too high. A step's free energy is never taken as lower than that of either end. Where unconverged minima more than halved D in that way, the weightiest were converged too. A missed hop would make D too low, and a missed deeper site too high. A real film also has rarer and deeper sites than one cell, and other defects that trap, so fewer defects should move more slowly there. A formation energy has the Fermi level at the same method's conduction edge, with the atoms at rest, counts O from ½O₂ and H from ½H₂, and has Kumagai and Oba's correction for a charge's images, as the mean over the cell's converged structures at that charge. The level is the Fermi level at which the lowest forms that were found at the two charges tie, wherever they lie in the cell. It's counted from that edge, so one in the gap is negative. D is the vacancy's, as the net flow of O that it carries, and not a tracer's. D at the edge is for the Fermi level at the conduction edge, if the ionised vacancy freely becomes the cell's lowest neutral one, which is assumed not to move. That one's hops would raise it, and a lower neutral form would lower it. It leaves out the charge +1, and the change in vibrations between those two. In, Ga and Zn count as bonded to O within 2.65, 2.35 and 2.5 Å, and to H within 2.45, 2.2 and 2.25. A bond to O is broken or made if it passes that by 0.15 Å on both sides.", "film's_making": "The film is modelled by 7 cubic, periodic and stoichiometric cells of 162 atoms, with no surface and no hydrogen of their own. A learned potential cooled each from a melt, at 10 K/ps from 1,900 to 700 K, at no pressure. 1 more of this film's cells was dropped for beginning to crystallise. r²SCAN relaxed the cells to zero pressure, though a cube keeps a shear stress of about 1 GPa, and aged them: it put a vacancy (neutral, and +2) or a proton at each O, or a hydride beside each metal atom, relaxed, undid that and relaxed again, and kept any form that was over 0.04 eV lower with no O–O or metal–metal bond. A wider search can still find lower ones. A sputtered or ALD film isn't made so, and its structure may differ.", "known_errors": "An ionised vacancy's change fills much of so small a cell, so one cell's figures are rough. In six cells of different compositions, r²SCAN's search went on with more starts at every O, about 65% more hops and a longer anneal at 1,000 K. That found a lower way across in three, by 0.10 to 0.32 eV, and moved the barrier by 0.13 eV (root mean square; 9%) and D at 300 °C by 0.9 of a decade. In 12 cells the lowest site and the two weightiest saddles were converged again in a cell eight times as large, in r²SCAN at the lower cutoff and with no new search. The heights of 19 saddles moved by 0.27 eV (root mean square; 19% of the mean barrier), and by up to 0.8, while 5 didn't converge. None of those cells was of lowered density. A minimum that is nearer to several relaxed films than to the first takes the greatest of their gains, which may be too much. At the search's own sites every method takes r²SCAN's gain, which the lowest has in about a third of the cells. Some of a site's depth in a hybrid may be a gain of the film's that r²SCAN lacks. The remaining tests were of single hops in such films. At the full cutoff and with opposite finite differences, 12 hops' r²SCAN prefactors moved by 0.08 of a decade (root mean square; 20%), but the harmonic approximation itself wasn't tested. At the same structures, 31 r²SCAN barriers differed in VASP by 0.05 eV (root mean square; 6%). Against the RPA at the same structures, 36 barriers of defects with H were on average 12% lower in r²SCAN, and 7 to 8% in HSE06 and DD-PBE0, while HISS's scattered by 12%. For 24 of bare vacancies, the root mean square difference was 5% in HSE06 and DD-PBE0, 10% in r²SCAN and 14% in HISS.", "lab_check": "We found no measured barrier or rate that is known to be this defect's, so these values are unchecked. Models of films' anneals and transistors' drift that were built on like calculations have missed their tests against measurements.", "cell": {"name": "cell 7", "atoms": "In30 Ga6 Zn36 O90", "side_Å": 12.73, "film's_density_g/cm³": 6.14, "defects_per_cm³": "5e+20"}, "search": "666 relaxations and 630 tried hops gave 616 minima and 336 saddles that were kept. Of those, 7 sites and 15 tops were converged at 540 eV and kept, which in r²SCAN at 300 °C have 97% of the defect's time and 60% of the resistance. The main ones are given.", "lowest_sites": [{"site": "O 129 (InZn2)", "film's_change": {"furthest_move": "O by 1.19 Å", "move_over_0.5_Å": "9 O, 2 In and 3 Zn", "bonds_broken": "5 In–O and 6 Zn–O", "bonds_made": "5 In–O and 5 Zn–O"}, "over_the_lowest_eV": {"r²SCAN": 0.0, "HSE06": 0.06, "DD-PBE0": 0.07, "HISS": 0.13, "HSE06, relaxed": 0.06}, "share_of_the_defect's_time_in_r²SCAN": {"100 °C": "20%", "400 °C": "16%"}, "notes": ["Here or in a minimum beside it the film itself has relaxed for good, for which 0.23 eV, from the search, was added to every method's energy."]}, {"site": "O 129 (InZn2)", "film's_change": {"furthest_move": "O by 1.41 Å", "move_over_0.5_Å": "12 O, 2 In and 3 Zn", "bonds_broken": "6 In–O and 6 Zn–O", "bonds_made": "5 In–O and 9 Zn–O"}, "over_the_lowest_eV": {"r²SCAN": 0.03, "HSE06": 0.0, "DD-PBE0": 0.0, "HISS": 0.0, "HSE06, relaxed": 0.0}, "share_of_the_defect's_time_in_r²SCAN": {"100 °C": "7%", "400 °C": "8%"}, "notes": ["Here or in a minimum beside it the film itself has relaxed for good, for which 0.23 eV, from the search, was added to every method's energy."]}, {"site": "O 102 (In2Zn2)", "film's_change": {"furthest_move": "Zn by 1.57 Å", "move_over_0.5_Å": "6 Zn, 13 O and 1 In", "bonds_broken": "6 In–O and 8 Zn–O", "bonds_made": "5 In–O, 1 Ga–O and 9 Zn–O"}, "over_the_lowest_eV": {"r²SCAN": 0.04, "HSE06": 0.25, "DD-PBE0": 0.28, "HSE06, relaxed": 0.26}, "share_of_the_defect's_time_in_r²SCAN": {"100 °C": "42%", "400 °C": "26%"}}, {"site": "O 102 (In2Zn2)", "film's_change": {"furthest_move": "O by 1.48 Å", "move_over_0.5_Å": "10 O and 4 Zn", "bonds_broken": "6 In–O and 5 Zn–O", "bonds_made": "4 In–O, 1 Ga–O and 7 Zn–O"}, "over_the_lowest_eV": {"r²SCAN": 0.07, "HSE06": 0.25, "DD-PBE0": 0.27, "HSE06, relaxed": 0.25}, "share_of_the_defect's_time_in_r²SCAN": {"100 °C": "23%", "400 °C": "25%"}}], "lowest_way_across_in_r²SCAN": {"steps": 19, "sites": "O 152 (In2Zn2), O 80 (In2Zn), O 86 (In2Zn2), O 80 (In2Zn), O 86 (In2Zn2), O 155 (In3Zn), O 129 (InZn2), O 139 (InGaZn2), O 90 (In3Zn), O 152 (In2Zn2)"}, "limiting_steps": [{"step": "O moves into the vacancy", "top": "a saddle", "sites": ["In3Zn", "In2Zn2"], "O_moves_Å": 2.4, "film's_change": {"furthest_move": "O by 2.40 Å", "move_over_0.5_Å": "5 O, 1 In and 1 Zn", "bonds_broken": "4 In–O and 3 Zn–O", "bonds_made": "2 In–O and 3 Zn–O"}, "moving_O's_metals": "Zn at 1.98 Å (4 O), In at 2.04 Å (5 O), Zn at 2.18 Å (5 O), In at 2.62 Å (6 O)", "imaginary_wavenumber_cm⁻¹": 119, "over_the_lowest_site_eV": {"r²SCAN": 1.23}, "prefactor_from_r²SCAN's_lowest_site_THz": {"100 °C": 180.0, "200 °C": 130.0, "300 °C": 110.0, "400 °C": 100.0}, "share_of_the_network's_resistance_in_r²SCAN": {"100 °C": "29%", "400 °C": "23%"}}, {"step": "the film rearranges about the defect", "top": "a saddle", "sites": ["In2Zn2"], "O_moves_Å": 0.98, "film's_change": {"furthest_move": "O by 0.98 Å", "move_over_0.5_Å": "2 O", "bonds_broken": "1 In–O and 1 Zn–O", "bonds_made": "1 In–O"}, "moving_O's_metals": "Ga at 1.88 Å (4 O), In at 2.18 Å (6 O), In at 2.39 Å (5 O)", "atoms_within_3.5_Å_of_the_moving_O_xyz": "O 0.00 0.00 0.00; Ga -1.85 0.17 -0.30; In 0.95 -1.94 0.36; In 0.56 -0.13 -2.32; Zn 0.17 0.10 2.66; O -2.01 -0.80 -1.82; O 1.41 -2.00 -1.62; O -2.15 1.96 -0.52; O 0.56 -1.80 2.41; O -1.04 -3.02 -0.03; O 2.80 -0.97 1.37; O -3.11 -0.62 0.81; Zn -1.72 2.74 1.20", "imaginary_wavenumber_cm⁻¹": 116, "over_the_lowest_site_eV": {"r²SCAN": 1.17}, "prefactor_from_r²SCAN's_lowest_site_THz": {"100 °C": 18.0, "200 °C": 20.0, "300 °C": 21.0, "400 °C": 22.0}, "share_of_the_network's_resistance_in_r²SCAN": {"100 °C": "29%", "400 °C": "16%"}, "sets_the_barrier_in": ["r²SCAN"]}, {"step": "the film rearranges about the defect", "top": "a saddle", "sites": ["In2Zn"], "O_moves_Å": 0.33, "film's_change": {"furthest_move": "In by 1.05 Å", "move_over_0.5_Å": "1 In and 1 Zn", "bonds_broken": "1 In–O", "bonds_made": "2 In–O and 1 Zn–O"}, "moving_O's_metals": "Zn at 2.22 Å (5 O), In at 2.23 Å (5 O), In at 2.27 Å (6 O), In at 2.54 Å (6 O), In at 2.64 Å (5 O)", "atoms_within_3.5_Å_of_the_moving_O_xyz": "O 0.00 0.00 0.00; Zn 0.14 -1.63 -1.51; In -1.09 -0.09 1.95; In 0.87 2.06 0.38; In 2.50 -0.43 0.13; In -2.14 0.31 -1.51; O -0.81 2.04 1.73; O 2.12 0.77 1.85; O -1.42 -2.09 1.50; O -1.87 -1.73 -1.54; O -0.72 1.08 -2.72; O 2.10 -1.23 -1.79; O 2.63 1.44 -0.95; O 2.22 -2.06 1.52; In 0.43 -3.15 1.27", "imaginary_wavenumber_cm⁻¹": 72, "over_the_lowest_site_eV": {"r²SCAN": 1.18}, "prefactor_from_r²SCAN's_lowest_site_THz": {"100 °C": 4.6, "200 °C": 5.1, "300 °C": 5.4, "400 °C": 5.7}, "share_of_the_network's_resistance_in_r²SCAN": {"100 °C": "7%", "400 °C": "7%"}, "sets_the_barrier_in": ["HSE06", "DD-PBE0", "HSE06, relaxed"]}, {"step": "the film rearranges about the defect", "top": "a saddle", "sites": ["In3Zn"], "O_moves_Å": 1.04, "film's_change": {"furthest_move": "O by 1.29 Å", "move_over_0.5_Å": "5 O and 1 Zn", "bonds_broken": "1 In–O and 4 Zn–O", "bonds_made": "4 Zn–O"}, "moving_O's_metals": "Zn at 1.88 Å (5 O), In at 2.10 Å (6 O), In at 2.22 Å (6 O)", "imaginary_wavenumber_cm⁻¹": 69, "over_the_lowest_site_eV": {"r²SCAN": 1.06}, "prefactor_from_r²SCAN's_lowest_site_THz": {"100 °C": 20.0, "300 °C": 12.0, "400 °C": 11.0}, "share_of_the_network's_resistance_in_r²SCAN": {"100 °C": "0%", "400 °C": "0%"}, "sets_the_barrier_in": ["HISS"]}], "long-range_barrier_eV": {"r²SCAN": 1.17, "HSE06": 1.3, "DD-PBE0": 1.3, "HISS": 1.64, "HSE06, relaxed": 1.29}, "its_range_across_methods": {"eV": 0.47, "percent_of_their_mean": 35}, "that_barrier_plus_the_lowest_site's_formation_energy_eV": {"r²SCAN": 2.53, "HSE06": 2.63, "DD-PBE0": 3.3, "HISS": 3.8, "HSE06, relaxed": 2.66}, "plainly_relaxed_vacancies_over_the_lowest_site_in_r²SCAN_eV": {"least": 0.25, "median": 1.32}, "level_(+2/0)_between_the_lowest_forms,_from_the_conduction_edge_eV": {"r²SCAN": 0.61, "HSE06": 0.5, "DD-PBE0": 0.17, "HISS": 0.21, "HSE06, relaxed": 0.48}, "diffusivity": {"100 °C": {"log10_of_D_in_cm²/s": {"r²SCAN": -17.2, "HSE06": -19.0, "DD-PBE0": -19.0, "HISS": -22.9, "HSE06, relaxed": -19.0}, "range_in_decades": 5.7, "log10_of_D_at_the_edge": "the same"}, "200 °C": {"log10_of_D_in_cm²/s": {"r²SCAN": -13.9, "HSE06": -15.3, "DD-PBE0": -15.3, "HISS": -18.2, "HSE06, relaxed": -15.3}, "range_in_decades": 4.3, "log10_of_D_at_the_edge": "the same"}, "300 °C": {"log10_of_D_in_cm²/s": {"r²SCAN": -11.8, "HSE06": -12.8, "DD-PBE0": -12.9, "HISS": -15.0, "HSE06, relaxed": -12.8}, "range_in_decades": 3.3, "log10_of_D_at_the_edge": "the same"}, "400 °C": {"log10_of_D_in_cm²/s": {"r²SCAN": -10.3, "HSE06": -11.1, "DD-PBE0": -11.2, "HISS": -12.9, "HSE06, relaxed": -11.1}, "range_in_decades": 2.6, "log10_of_D_at_the_edge": "the same"}}, "Arrhenius_fit_of_D": {"activation_energy_eV": {"r²SCAN": 1.15, "HSE06": 1.3, "DD-PBE0": 1.31, "HISS": 1.67, "HSE06, relaxed": 1.3}, "log10_of_D0_in_cm²/s": {"r²SCAN": -1.6, "HSE06": -1.4, "DD-PBE0": -1.4, "HISS": -0.3, "HSE06, relaxed": -1.4}}, "notes": ["The defect was undone at 59 minima of charge +2, and gains of up to 0.23 eV were added back at 130 of all 616. Without that, r²SCAN's barrier in the search would be 1.37 eV and not 1.14.", "At 1 of these sites and saddles the modes failed, or didn't suit a minimum or a saddle, so the others' stand in.", "At 1 of the converged sites and tops the run in relaxed HSE06 failed or moved away, so the HSE06 single point stands in, plus the others' mean change on relaxing."], "run_times": ["rough r²SCAN relaxations of a search, in our DFT code, 11 runs (162 atoms): 28 to 304 s each on 8 vCPUs (AMD EPYC).", "rough r²SCAN searches for saddles, from guesses or nudged elastic bands, with their descents, in our DFT code, 210 runs (161 atoms): 31 to 167 s each on one H200.", "rough r²SCAN relaxations of a search, in our DFT code, 183 runs (162 atoms): 8 to 46 s each on one H200.", "rough r²SCAN nudged elastic bands with twice the images, and their saddles and descents, in our DFT code, 2 runs (161 atoms): 24 to 52 s each on one H200.", "r²SCAN relaxation and single point, in our DFT code, 7 runs (161 atoms): 12 to 20 s each on one H200.", "single points in HSE06, DD-PBE0, HISS, with the search for lower states, in our DFT code, 17 runs (161 atoms): 37 to 65 s each on one H200.", "HSE06 relaxation and single point, in our DFT code, 7 runs (161 atoms): 19 to 27 s each on one H200.", "the whole cell's rough r²SCAN force constants, by finite differences, in our DFT code, 17 runs (161 atoms): 107 to 164 s each on one H200.", "r²SCAN saddle search and single point, in our DFT code, 10 runs (161 atoms): 12 to 24 s each on one H200.", "HSE06 saddle search and single point, in our DFT code, 10 runs (161 atoms): 26 to 39 s each on one H200.", "the molecule O₂ in each method, in our DFT code (2 atoms): 66 s on one H200.", "r²SCAN saddle search and single point, in our DFT code, 4 runs (161 atoms): 190 to 955 s each on 8 vCPUs (AMD EPYC, Intel Xeon).", "single points in HSE06, DD-PBE0, HISS, with the search for lower states, in our DFT code, 5 runs (161 atoms): 38 to 90 s each on one H100.", "HSE06 saddle search and single point, in our DFT code, 4 runs (161 atoms): 29 to 38 s each on one H100.", "the whole cell's rough r²SCAN force constants, by finite differences, in our DFT code, 4 runs (161 atoms): 122 to 144 s each on one H100.", "r²SCAN relaxation and single point, in our DFT code (161 atoms): 323 s on 8 vCPUs (Intel Xeon).", "HSE06 relaxation and single point, in our DFT code (161 atoms): 33 s on one H100."]}